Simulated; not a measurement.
{"series": "Ordered monolayers: R–SH → RS* + ½ H₂; bare Au(111); 3.92 molecules per nm²", "what_changes": "the tail", "about": "These values are gathered from the members' own records, and the series may have further members that aren't given here. A pair of members is compared in the methods that have both. The methods disagree on it if two put it in opposite orders, each by more than any stated margin, and it's otherwise too close to tell if one is within that margin. Signs are counted likewise. A percentage is null where the mean size is within the margin. Agreement between methods doesn't show that they're right.", "quantities": [{"quantity": "the energy of the equation, per molecule, in eV", "methods_and_checks": ["Plane-wave PAW DFT in VASP 6.6.1, at 0 K with no vibrations. rev-vdW-DF2 relaxed the structures, and r²SCAN+rVV10, optB88-vdW and BEEF-vdW are single points on those. These calculations missed our marks against measured monolayers, as their changes of work function are off by 69 to 87%, mostly too negative, and their energies are unchecked. A second, harder search of 55 random layers found a packing over 0.1 eV lower for 3 of them, by up to 0.3 eV (16%). It moved their changes of work function, which depend strongly on the packing, by about 0.14 eV (12%) on average, and by up to 1.6 eV."], "members": [{"member": "R = ethyl", "rev-vdW-DF2": -0.66, "r²SCAN+rVV10": -0.73, "optB88-vdW": -0.67, "BEEF-vdW": -0.18}, {"member": "R = butyl", "rev-vdW-DF2": -0.84, "r²SCAN+rVV10": -0.9, "optB88-vdW": -0.91, "BEEF-vdW": -0.33}, {"member": "R = pentafluorophenyl", "note": "This layer is overcrowded: in rev-vdW-DF2 that of 3.43 per nm², at -0.80 eV a molecule, is lower even per area.", "rev-vdW-DF2": -0.65, "r²SCAN+rVV10": -0.87, "optB88-vdW": -0.78, "BEEF-vdW": -0.13}, {"member": "R = benzyl", "rev-vdW-DF2": -0.94, "r²SCAN+rVV10": -1.04, "optB88-vdW": -1.04, "BEEF-vdW": -0.35}, {"member": "R = octyl", "rev-vdW-DF2": -1.16, "r²SCAN+rVV10": -1.23, "optB88-vdW": -1.37, "BEEF-vdW": -0.6}, {"member": "R = 11-aminoundecyl", "rev-vdW-DF2": -1.52, "r²SCAN+rVV10": -1.62, "optB88-vdW": -1.86, "BEEF-vdW": -0.82}, {"member": "R = 11-hydroxyundecyl", "rev-vdW-DF2": -1.47, "r²SCAN+rVV10": -1.57, "optB88-vdW": -1.81, "BEEF-vdW": -0.77}, {"member": "R = undec-10-enyl", "rev-vdW-DF2": -1.38, "r²SCAN+rVV10": -1.48, "optB88-vdW": -1.67, "BEEF-vdW": -0.7}, {"member": "R = undecyl", "rev-vdW-DF2": -1.42, "r²SCAN+rVV10": -1.52, "optB88-vdW": -1.73, "BEEF-vdW": -0.72}, {"member": "R = biphenyl-4-yl", "rev-vdW-DF2": -1.17, "r²SCAN+rVV10": -1.31, "optB88-vdW": -1.38, "BEEF-vdW": -0.44}, {"member": "R = dodecyl", "rev-vdW-DF2": -1.49, "r²SCAN+rVV10": -1.58, "optB88-vdW": -1.84, "BEEF-vdW": -0.8}, {"member": "R = octadecyl", "rev-vdW-DF2": -2.04, "r²SCAN+rVV10": -2.15, "optB88-vdW": -2.6, "BEEF-vdW": -1.15}], "agreement": {"margin": 0.1, "all methods": {"on_each_member's_sign": {"agree": 12, "disagree": 0}, "on_each_pair's_order": {"agree": 51, "disagree": 0, "too_close_to_tell": 15}}, "r²SCAN+rVV10 against rev-vdW-DF2": {"on_each_member's_sign": {"agree": 12, "disagree": 0}, "on_each_pair's_order": {"agree": 53, "disagree": 0, "too_close_to_tell": 13}, "mean_difference": -0.105, "mean_absolute_difference_as_percent_of_the_mean_size": 8.5, "mean_absolute_difference_in_changes_between_members_as_percent_of_their_mean_size": 8.7}, "optB88-vdW against rev-vdW-DF2": {"on_each_member's_sign": {"agree": 12, "disagree": 0}, "on_each_pair's_order": {"agree": 55, "disagree": 0, "too_close_to_tell": 11}, "mean_difference": -0.243, "mean_absolute_difference_as_percent_of_the_mean_size": 19.8, "mean_absolute_difference_in_changes_between_members_as_percent_of_their_mean_size": 37.4}, "BEEF-vdW against rev-vdW-DF2": {"on_each_member's_sign": {"agree": 12, "disagree": 0}, "on_each_pair's_order": {"agree": 52, "disagree": 0, "too_close_to_tell": 14}, "mean_difference": 0.646, "mean_absolute_difference_as_percent_of_the_mean_size": 52.6, "mean_absolute_difference_in_changes_between_members_as_percent_of_their_mean_size": 28.2}}}, {"quantity": "the change of work function, in eV", "methods_and_checks": ["Plane-wave PAW DFT in VASP 6.6.1, at 0 K with no vibrations. rev-vdW-DF2 relaxed the structures, and r²SCAN+rVV10, optB88-vdW and BEEF-vdW are single points on those. These calculations missed our marks against measured monolayers, as their changes of work function are off by 69 to 87%, mostly too negative, and their energies are unchecked. A second, harder search of 55 random layers found a packing over 0.1 eV lower for 3 of them, by up to 0.3 eV (16%). It moved their changes of work function, which depend strongly on the packing, by about 0.14 eV (12%) on average, and by up to 1.6 eV."], "members": [{"member": "R = ethyl", "rev-vdW-DF2": -1.4, "r²SCAN+rVV10": -1.32, "optB88-vdW": -1.34, "BEEF-vdW": -1.17}, {"member": "R = butyl", "rev-vdW-DF2": -1.34, "r²SCAN+rVV10": -1.25, "optB88-vdW": -1.27, "BEEF-vdW": -1.12}, {"member": "R = pentafluorophenyl", "note": "This layer is overcrowded: in rev-vdW-DF2 that of 3.43 per nm², at -0.80 eV a molecule, is lower even per area.", "rev-vdW-DF2": 0.32, "r²SCAN+rVV10": 0.38, "optB88-vdW": 0.41, "BEEF-vdW": 0.59}, {"member": "R = benzyl", "rev-vdW-DF2": -1.27, "r²SCAN+rVV10": -1.17, "optB88-vdW": -1.23, "BEEF-vdW": -1.06}, {"member": "R = octyl", "rev-vdW-DF2": -1.38, "r²SCAN+rVV10": -1.29, "optB88-vdW": -1.35, "BEEF-vdW": -1.17}, {"member": "R = 11-aminoundecyl", "rev-vdW-DF2": -1.15, "r²SCAN+rVV10": -1.06, "optB88-vdW": -1.12, "BEEF-vdW": -0.93}, {"member": "R = 11-hydroxyundecyl", "rev-vdW-DF2": -1.19, "r²SCAN+rVV10": -1.1, "optB88-vdW": -1.16, "BEEF-vdW": -0.97}, {"member": "R = undec-10-enyl", "rev-vdW-DF2": -1.21, "r²SCAN+rVV10": -1.12, "optB88-vdW": -1.2, "BEEF-vdW": -1.0}, {"member": "R = undecyl", "rev-vdW-DF2": -1.42, "r²SCAN+rVV10": -1.34, "optB88-vdW": -1.4, "BEEF-vdW": -1.21}, {"member": "R = biphenyl-4-yl", "rev-vdW-DF2": -1.37, "r²SCAN+rVV10": -1.28, "optB88-vdW": -1.33, "BEEF-vdW": -1.14}, {"member": "R = dodecyl", "rev-vdW-DF2": -1.41, "r²SCAN+rVV10": -1.33, "optB88-vdW": -1.39, "BEEF-vdW": -1.2}, {"member": "R = octadecyl", "rev-vdW-DF2": -1.46, "r²SCAN+rVV10": -1.37, "optB88-vdW": -1.42, "BEEF-vdW": -1.25}], "agreement": {"margin": 0.3, "all methods": {"on_each_member's_sign": {"agree": 12, "disagree": 0}, "on_each_pair's_order": {"agree": 11, "disagree": 0, "too_close_to_tell": 55}}, "r²SCAN+rVV10 against rev-vdW-DF2": {"on_each_member's_sign": {"agree": 12, "disagree": 0}, "on_each_pair's_order": {"agree": 12, "disagree": 0, "too_close_to_tell": 54}, "mean_difference": 0.0858, "mean_absolute_difference_as_percent_of_the_mean_size": 6.9, "mean_absolute_difference_in_changes_between_members_as_percent_of_their_mean_size": 2.6}, "optB88-vdW against rev-vdW-DF2": {"on_each_member's_sign": {"agree": 12, "disagree": 0}, "on_each_pair's_order": {"agree": 11, "disagree": 0, "too_close_to_tell": 55}, "mean_difference": 0.04, "mean_absolute_difference_as_percent_of_the_mean_size": 3.2, "mean_absolute_difference_in_changes_between_members_as_percent_of_their_mean_size": 6.8}, "BEEF-vdW against rev-vdW-DF2": {"on_each_member's_sign": {"agree": 12, "disagree": 0}, "on_each_pair's_order": {"agree": 12, "disagree": 0, "too_close_to_tell": 54}, "mean_difference": 0.221, "mean_absolute_difference_as_percent_of_the_mean_size": 17.8, "mean_absolute_difference_in_changes_between_members_as_percent_of_their_mean_size": 4.3}}}]}